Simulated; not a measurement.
{"film": "amorphous In–Ga oxide (In:Ga = 3:1)", "defect": "an oxygen vacancy", "series": "Oxygen vacancies in amorphous In–Ga oxide (In:Ga = 3:1), from site to site", "method": "Plane-wave PAW DFT in our DFT code, at the one k-point (¼, ¼, ¼) and at the film's own fixed lattice. r²SCAN found the structures, with the middle of a smooth cutoff at 330 eV in the searches and then at 540 eV. HSE06, DD-PBE0 and HISS are single points at those structures, at 510 eV. DD-PBE0 has 1/ε∞ = 0.255 of exact exchange, by the film's calculated ε∞, and HISS is a double range-separated hybrid. An even number of electrons was relaxed without spin, and then tested for a lower magnetic state in r²SCAN, but in the hybrids only at saddles with a narrow gap. \"HSE06, relaxed\" is no single point, but has each structure converged again in HSE06. At each charge DFT relaxed starting structures about the site, and for a full shell that stayed there a learned potential proposed more. The lowest form at the site was taken, which needn't be the lowest in the cell. Where hops were searched, it then settled, step by step, into any lower minimum that it reaches with its electrons kept, either over less than 0.2 eV or, if that minimum is no hop away, by a way no higher than its lowest hop. Values are for the settled form unless they say otherwise. A vacancy lies at that O site of the perfect film which is left over when all O are matched to those by the least movement, so it can move while trapped electrons stay on some of the same metals. An ionised one often settles at another site, and its main level then includes that move. Annealing, which wasn't done, would let an ionised one find lower sites and the glass close up further about it, and so raise its levels. A hop moves an O or H by over 1.5 Å to another site, or changes what an H is bonded to. It keeps any trapped electrons at every minimum and saddle on its way, and in r²SCAN has a barrier back of at least 0.15 eV. Its barrier is r²SCAN's highest saddle over the start, with no zero-point energy or correction for images. Where it has several, those within 0.1 eV of that one were tested too, and some lower ones, as where its prefactor is large. Its rate adds the waiting time over any of them that lengthens the wait by a quarter or more in some method. An untested one may still be the slowest. A rate is along that one way, and counts no time in any minimum but the start. A hop's end may fall further. A single hop may be undone, so these aren't the activation energies of diffusion. Climbing-image nudged elastic bands (NEBs) ran towards the likeliest neighbouring minima. A saddle was sought at each hump, and any that converged was relaxed down both sides, until saddles, or NEBs with no hump, joined the two ends, or a few rounds had run. The lowest hops found are given, with each sort of end in turn. Rates are from harmonic transition-state theory with quantum modes and no thermal expansion, times Skodje and Truhlar's tunnelling factor for a parabolic barrier. A prefactor is one saddle's rate divided by exp(−barrier/kT), so it includes the zero-point energy, which the barrier leaves out. Every method's rate has r²SCAN's prefactor, in which any other mode within 15 cm⁻¹ of zero counts as 15. The modes are the whole cell's, at the lower cutoff. Structures and charges are r²SCAN's. In, Ga and Zn count as bonded to O within 2.65, 2.35 and 2.5 Å, and to H within 2.45, 2.2 and 2.25. A bond to O is broken or made if it passes that by 0.15 Å on both sides. Coordinates are in Å from the O, the vacant site, the H or the middle of two H.", "film's_making": "The film is modelled by 8 cubic, periodic and stoichiometric cells of 180 atoms, with no surface and no hydrogen of their own. A learned potential cooled each from a melt, at 10 K/ps from 1,900 to 700 K, at no pressure. r²SCAN relaxed the cells to zero pressure, though a cube keeps a shear stress of about 1 GPa, and aged them: it put a vacancy (neutral, and +2) or a proton at each O, or a hydride beside each metal atom, relaxed, undid that and relaxed again, and kept any form that was over 0.04 eV lower with no O–O or metal–metal bond. A wider search can still find lower ones. A sputtered or ALD film isn't made so, and its structure may differ.", "known_errors": "At 34 sites r²SCAN's search was repeated with twice the effort and another seed. Of their 50 lowest barriers, 37 stayed within 0.05 eV. The rest moved by a median of 24%, and three several-fold, mostly as the defect began in another form. At the full cutoff and with opposite finite differences, 12 hops' r²SCAN prefactors moved by 0.08 of a decade (root mean square; 20%), but the harmonic approximation itself wasn't tested. Converged again in cells eight times as large, in r²SCAN at the lower cutoff, 61 barriers moved by 0.10 eV (root mean square; 12% of their mean), and most where the defect rearranges the film widely. Nine more had saddles whose filled level lay over r²SCAN's conduction edge or within 0.3 eV of it, and at least four of those ionised. Even with their electrons kept at the defect, the nine fell by 25% on average (17% in HSE06 at those structures), and two by over 75%. At the same structures, 31 r²SCAN barriers differed in VASP by 0.05 eV (root mean square; 6%). Against the RPA at the same structures, 36 barriers of defects with H were on average 12% lower in r²SCAN, and 7 to 8% in HSE06 and DD-PBE0, while HISS's scattered by 12%. For 24 of bare vacancies, the root mean square difference was 5% in HSE06 and DD-PBE0, 10% in r²SCAN and 14% in HISS. ", "lab_check": "We found no measured barrier or rate that is known to be this defect's, so these values are unchecked. Models of films' anneals and transistors' drift that were built on like calculations have missed their tests against measurements.", "cell": {"atoms": "In54 Ga18 O108", "side_Å": 13.26, "film's_density_g/cm³": 6.51}, "site": "cell 4, site 89 (In4Ga), an O that was chosen at random, apart from its cell's others", "charges": [{"charge": "+2", "start": {"vacant_O_site_in_the_perfect_film": {"its_metals_(and_how_many_O_each_has)": "In at 2.15 Å (6 O), In at 2.18 Å (6 O), Ga at 2.21 Å (5 O), In at 2.24 Å (6 O), In at 2.51 Å (6 O)", "Bader_charge_e": -1.31, "electron's_potential_energy_over_the_mean_at_O_eV": -0.06}}, "search": "12 relaxations at neighbouring places, 26 NEBs and 18 saddles", "hops": [{"hop": "the vacancy moves", "saddles_on_the_way": 2, "at_the_highest": "a rearrangement on the way", "film's_change": {"furthest_move": "O by 1.55 Å", "move_over_0.5_Å": "6 O, 3 In and 1 Ga", "bonds_broken": "9 In–O and 1 Ga–O", "bonds_made": "6 In–O and 3 Ga–O"}, "saddle": {"its_unstable_mode_moves_most": "In", "moving_O's_metals": "In at 2.15 Å (6 O), In at 2.17 Å (6 O), In at 2.21 Å (6 O)", "atoms_within_3.5_Å_of_the_moving_O_xyz": "O 0.00 0.00 0.00; In 1.90 -0.03 -1.00; In -0.92 1.57 -1.18; In -1.68 -1.21 0.77; O -2.30 -0.38 -1.17; O 0.36 0.53 -2.59; O 2.41 -0.64 1.08; In -0.76 -1.30 -2.29; O 2.06 2.07 -0.80; O -0.26 -1.84 2.45; O -0.89 -2.87 -0.85; O -2.24 0.31 2.21; In 1.95 0.97 2.32; O 0.03 1.92 2.72; In 1.58 -2.65 1.45; O 1.30 -2.19 -2.28", "imaginary_wavenumber_cm⁻¹": 37}, "end": {"metals_about_the_emptied_site": "In4"}, "end_over_the_start_eV": {"r²SCAN": -0.14, "HSE06": -0.22, "DD-PBE0": -0.22, "HISS": -0.29, "HSE06, relaxed": -0.18}, "barrier_eV": {"r²SCAN": 0.49, "HSE06": 0.58, "DD-PBE0": 0.58, "HISS": 0.7, "HSE06, relaxed": 0.44}, "barrier's_range_across_methods": {"eV": 0.26, "percent_of_their_mean": 47}, "zero-point_change_eV": -0.03, "rates": {"100 °C": {"prefactor_THz": 6.5, "log10_of_the_rate_per_second": {"r²SCAN": 6.3, "HSE06": 5.0, "DD-PBE0": 4.9, "HISS": 3.3, "HSE06, relaxed": 6.9}, "range_in_decades": 3.6}, "250 °C": {"prefactor_THz": 5.5, "log10_of_the_rate_per_second": {"r²SCAN": 8.1, "HSE06": 7.2, "DD-PBE0": 7.1, "HISS": 6.0, "HSE06, relaxed": 8.5}, "range_in_decades": 2.6}, "400 °C": {"prefactor_THz": 5.2, "log10_of_the_rate_per_second": {"r²SCAN": 9.1, "HSE06": 8.4, "DD-PBE0": 8.3, "HISS": 7.4, "HSE06, relaxed": 9.4}, "range_in_decades": 2.0}}}, {"hop": "the vacancy moves", "saddles_on_the_way": 2, "film's_change": {"furthest_move": "O by 1.99 Å", "move_over_0.5_Å": "6 O, 3 In and 1 Ga", "bonds_broken": "7 In–O and 1 Ga–O", "bonds_made": "4 In–O and 1 Ga–O"}, "saddle": {"its_unstable_mode_moves_most": "O", "moving_O's_metals": "In at 2.04 Å (5 O), In at 2.10 Å (5 O), In at 2.55 Å (6 O), In at 2.62 Å (5 O)", "atoms_within_3.5_Å_of_the_moving_O_xyz": "O 0.00 0.00 0.00; In 0.72 -1.81 0.62; In 0.74 1.08 -1.63; In -2.52 -0.37 0.11; In 0.22 2.18 1.43; O -0.44 2.53 -0.49; O -1.67 -0.71 2.03; O -1.95 -1.86 -1.54; O 2.79 -1.72 -0.03; O 0.16 -1.21 -3.11; O 1.74 -1.52 2.50; O 0.73 1.14 3.16; O 0.28 -3.41 -0.64", "imaginary_wavenumber_cm⁻¹": 72}, "end": {"metals_about_the_emptied_site": "In4"}, "end_over_the_start_eV": {"r²SCAN": 1.02, "HSE06": 0.92, "DD-PBE0": 0.92, "HISS": 0.85, "HSE06, relaxed": 0.92}, "barrier_eV": {"r²SCAN": 1.22, "HSE06": 1.16, "DD-PBE0": 1.16, "HISS": 1.18, "HSE06, relaxed": 1.15}, "barrier's_range_across_methods": {"eV": 0.07, "percent_of_their_mean": 6}, "zero-point_change_eV": 0.03, "rates": {"100 °C": {"prefactor_THz": 0.17, "log10_of_the_rate_per_second": {"r²SCAN": -5.2, "HSE06": -4.4, "DD-PBE0": -4.4, "HISS": -4.6, "HSE06, relaxed": -4.3}, "range_in_decades": 0.9}, "250 °C": {"prefactor_THz": 0.2, "log10_of_the_rate_per_second": {"r²SCAN": -0.4, "HSE06": 0.1, "DD-PBE0": 0.1, "HISS": 0.0, "HSE06, relaxed": 0.2}, "range_in_decades": 0.6}, "400 °C": {"prefactor_THz": 0.21, "log10_of_the_rate_per_second": {"r²SCAN": 2.2, "HSE06": 2.6, "DD-PBE0": 2.6, "HISS": 2.5, "HSE06, relaxed": 2.7}, "range_in_decades": 0.5}}}, {"hop": "the vacancy moves", "saddles_on_the_way": 3, "film's_change": {"furthest_move": "O by 2.43 Å", "move_over_0.5_Å": "11 O and 4 In", "bonds_broken": "9 In–O and 1 Ga–O", "bonds_made": "9 In–O"}, "saddle": {"its_unstable_mode_moves_most": "O", "moving_O's_metals": "In at 2.00 Å (4 O), In at 2.03 Å (6 O)", "atoms_within_3.5_Å_of_the_moving_O_xyz": "O 0.00 0.00 0.00; In -1.99 0.12 -0.20; In 1.62 -1.17 0.40; O 2.44 1.13 0.17; O 0.25 2.71 -0.74; In 1.65 1.47 -1.79; In 1.19 2.54 1.11; O -1.32 -1.65 -2.26; O 1.15 -2.86 -0.81; Ga 0.43 -2.25 -2.34; O -2.58 1.62 1.18; O -2.28 1.11 -2.07; O 1.02 1.31 2.85; O 1.10 -0.67 -3.06; O 0.67 -2.69 1.88; O -1.92 -0.93 2.62; In -1.19 1.47 2.80; In -0.89 0.16 -3.37", "imaginary_wavenumber_cm⁻¹": 110}, "end": {"metals_about_the_emptied_site": "In2Ga"}, "end_over_the_start_eV": {"r²SCAN": 0.89, "HSE06": 0.9, "DD-PBE0": 0.91, "HISS": 1.0, "HSE06, relaxed": 0.82}, "barrier_eV": {"r²SCAN": 1.24, "HSE06": 1.11, "DD-PBE0": 1.11, "HISS": 1.03, "HSE06, relaxed": 1.1}, "barrier's_range_across_methods": {"eV": 0.22, "percent_of_their_mean": 19}, "zero-point_change_eV": 0.03, "rates": {"100 °C": {"prefactor_THz": 9.7, "log10_of_the_rate_per_second": {"r²SCAN": -3.8, "HSE06": -2.0, "DD-PBE0": -2.0, "HISS": -0.9, "HSE06, relaxed": -1.9}, "range_in_decades": 2.9}, "250 °C": {"prefactor_THz": 12.0, "log10_of_the_rate_per_second": {"r²SCAN": 1.1, "HSE06": 2.4, "DD-PBE0": 2.4, "HISS": 3.2, "HSE06, relaxed": 2.5}, "range_in_decades": 2.1}, "400 °C": {"prefactor_THz": 13.0, "log10_of_the_rate_per_second": {"r²SCAN": 3.8, "HSE06": 4.8, "DD-PBE0": 4.8, "HISS": 5.4, "HSE06, relaxed": 4.9}, "range_in_decades": 1.6}}, "notes": ["In HISS there is little or no barrier back, so the end wouldn't last."]}], "notes": ["The search also has a saddle that r²SCAN converged from a structure to which HSE06 had carried a higher one."]}], "note_on_the_runs": "A run of rough relaxations has up to four, with the time of all and the steps of the longest.", "run_times": ["rough r²SCAN relaxations of a search, in our DFT code, 3 runs (179 atoms): 488 to 518 s each on 8 vCPUs (AMD EPYC).", "rough r²SCAN bands, with their saddles and descents, in our DFT code, 26 runs (179 atoms): 167 to 1,453 s each on 8 vCPUs (AMD EPYC, AMD EPYC 9755, Intel Xeon).", "r²SCAN saddle search and single point, in our DFT code, 4 runs (179 atoms): 283 to 441 s each on 8 vCPUs (AMD EPYC, AMD EPYC 9755).", "HSE06 saddle search and single point, in our DFT code, 3 runs (179 atoms): 29 to 59 s each on one H200.", "a rough r²SCAN saddle and its descents, in our DFT code (179 atoms): 2,077 s on 4 vCPUs (Intel Xeon).", "single points in HSE06, DD-PBE0, HISS, with the search for lower states, in our DFT code, 2 runs (179 atoms): 40 to 42 s each on one H100.", "HSE06 saddle search and single point, in our DFT code (179 atoms): 78 s on one H100.", "r²SCAN relaxation and single point, in our DFT code, 3 runs (179 atoms): 272 to 328 s each on 8 vCPUs (AMD EPYC, AMD EPYC 9755).", "HSE06 relaxation and single point, in our DFT code (179 atoms): 22 s on one H100.", "the whole cell's rough r²SCAN force constants, by finite differences, in our DFT code, 3 runs (179 atoms): 187 to 220 s each on one H200.", "the whole cell's rough r²SCAN force constants, by finite differences, in our DFT code (179 atoms): 251 s on one H100.", "single points in HSE06, DD-PBE0, HISS, with the search for lower states, in our DFT code, 4 runs (179 atoms): 38 to 55 s each on one H200.", "HSE06 relaxation and single point, in our DFT code, 2 runs (179 atoms): 20 to 21 s each on one H200.", "single points in r²SCAN, HSE06, DD-PBE0, HISS, with the search for lower states, in our DFT code, 2 runs (179 atoms): 58 to 80 s each on one H100."]}